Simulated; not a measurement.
{"series": "Diffusion of W along grain boundaries of Mo (bcc)", "what_changes": "the boundary", "about": "These values are gathered from the members' own records, and the series may have further members that aren't given here. A pair of members is compared in the methods that have both. The methods disagree on it if two put it in opposite orders, each by more than any stated margin, and it's otherwise too close to tell if one is within that margin. Signs are counted likewise. A percentage is null where the mean size is within the margin. Agreement between methods doesn't show that they're right.", "quantities": [{"quantity": "activation energy in the easiest direction, in eV", "methods_and_checks": ["r²SCAN forms and saddles in the DFT code, from a learned potential's search, with the other methods as single points on those structures, scaled to their own lattices. They're at 0 K, with one defect in a small periodic cell. Each activation energy counts from the lowest state in its own cell, so a boundary that binds the mover can have a higher one than the crystal and still carry more. H, B, C, N and O were made to travel only as interstitials. This sort missed its lab check, of activation energies in metals. Differences between guests in one metal were off by 0.41 eV, or 148% of their measured size. Differences between metals' self-diffusion were off by 0.50 eV, or 54% of their measured size. Most guests' measurements are of the triple product, which includes segregation, and were compared with the route's top over the guest in the perfect crystal. The median of three of our higher-energy boundaries stood for a polycrystal. Each was taken in its easiest direction, though a real polycrystal needs the harder ones too."], "members": [{"member": "Σ3 (112)[1-10] symmetric tilt boundary", "r²SCAN": 4.03, "PBEsol": 3.92, "RPBE": 3.65}, {"member": "Σ3 (110) twist boundary", "r²SCAN": 3.91, "PBEsol": 3.79, "RPBE": 3.53}, {"member": "Σ5 (310)[001] symmetric tilt boundary", "note": "For W as an interstitial, or on a site beside an interstitial Mo atom, at the boundary: at its highest point along [001] the two sides have sheared by 0.4 Å, which one defect couldn't do to a wide boundary, so that barrier may depend on the cell's width.", "r²SCAN": 3.13, "PBEsol": 2.85, "RPBE": 2.81}, {"member": "Σ13 (431)[-111] symmetric tilt boundary", "r²SCAN": 2.95, "PBEsol": 2.87, "RPBE": 2.7}, {"member": "Σ11 (332)[1-10] symmetric tilt boundary", "r²SCAN": 3.03, "PBEsol": 2.97, "RPBE": 2.82}, {"member": "Σ13 (510)[001] symmetric tilt boundary", "r²SCAN": 2.67, "PBEsol": 2.62, "RPBE": 2.44}, {"member": "Σ7 (321)[-111] symmetric tilt boundary", "note": "For W as an interstitial, or on a site beside an interstitial Mo atom, at the boundary: in this narrow cell it can travel through its periodic image, by a closed row of displaced atoms or by leaving a part of itself behind, which is no lone defect's route. Such forms, and the hops whose proposed paths do so, were set aside. ", "r²SCAN": 2.62, "PBEsol": 2.59, "RPBE": 2.44}, {"member": "Σ3 (111)[1-10] symmetric tilt boundary", "r²SCAN": 1.98, "PBEsol": 1.85, "RPBE": 1.76}, {"member": "Σ11 (113)[1-10] symmetric tilt boundary", "r²SCAN": 2.34, "PBEsol": 2.36, "RPBE": 2.21}, {"member": "Σ17 (530)[001] symmetric tilt boundary", "r²SCAN": 2.7, "PBEsol": 2.68, "RPBE": 2.5}, {"member": "Σ9 (114)[1-10] symmetric tilt boundary", "r²SCAN": 2.61, "PBEsol": 2.58, "RPBE": 2.47}, {"member": "Σ19 (116)[1-10] symmetric tilt boundary", "r²SCAN": 1.55, "PBEsol": 1.55, "RPBE": 1.49}, {"member": "Σ5 (210)[001] symmetric tilt boundary", "note": "For W in place of Mo, with one Mo vacancy, at the boundary: in this narrow cell it can travel through its periodic image, by a closed row of displaced atoms or by leaving a part of itself behind, which is no lone defect's route. Such forms, and the hops whose proposed paths do so, were set aside. ", "r²SCAN": 2.86, "PBEsol": 2.89, "RPBE": 2.71}, {"member": "Σ9 (221)[1-10] symmetric tilt boundary", "note": "For W as an interstitial, or on a site beside an interstitial Mo atom, at the boundary: in this narrow cell it can travel through its periodic image, by a closed row of displaced atoms or by leaving a part of itself behind, which is no lone defect's route. Such forms, and the hops whose proposed paths do so, were set aside. ", "r²SCAN": 1.74, "PBEsol": 1.67, "RPBE": 1.51}, {"member": "Σ5 (001) twist boundary", "r²SCAN": 2.6, "PBEsol": 2.64, "RPBE": 2.44}], "agreement": {"margin": 0.05, "all methods": {"on_each_member's_sign": {"agree": 15, "disagree": 0}, "on_each_pair's_order": {"agree": 91, "disagree": 1, "too_close_to_tell": 13}}, "PBEsol against r²SCAN": {"on_each_member's_sign": {"agree": 15, "disagree": 0}, "on_each_pair's_order": {"agree": 93, "disagree": 1, "too_close_to_tell": 11}, "mean_difference": -0.0593, "mean_absolute_difference_as_percent_of_the_mean_size": 2.6, "mean_absolute_difference_in_changes_between_members_as_percent_of_their_mean_size": 11.4}, "RPBE against r²SCAN": {"on_each_member's_sign": {"agree": 15, "disagree": 0}, "on_each_pair's_order": {"agree": 94, "disagree": 0, "too_close_to_tell": 11}, "mean_difference": -0.216, "mean_absolute_difference_as_percent_of_the_mean_size": 8.0, "mean_absolute_difference_in_changes_between_members_as_percent_of_their_mean_size": 13.3}}}, {"quantity": "segregation energy of the lowest state, in eV (negative where it's bound)", "methods_and_checks": ["r²SCAN forms and saddles in the DFT code, from a learned potential's search, with the other methods as single points on those structures, scaled to their own lattices. They're at 0 K, with one defect in a small periodic cell. Each activation energy counts from the lowest state in its own cell, so a boundary that binds the mover can have a higher one than the crystal and still carry more. H, B, C, N and O were made to travel only as interstitials. This sort missed its lab check, of activation energies in metals. Differences between guests in one metal were off by 0.41 eV, or 148% of their measured size. Differences between metals' self-diffusion were off by 0.50 eV, or 54% of their measured size. Most guests' measurements are of the triple product, which includes segregation, and were compared with the route's top over the guest in the perfect crystal. The median of three of our higher-energy boundaries stood for a polycrystal. Each was taken in its easiest direction, though a real polycrystal needs the harder ones too."], "members": [{"member": "Σ3 (112)[1-10] symmetric tilt boundary", "r²SCAN": 0.01, "PBEsol": 0.01, "RPBE": 0.0}, {"member": "Σ3 (110) twist boundary", "r²SCAN": 0.01, "PBEsol": 0.01, "RPBE": 0.01}, {"member": "Σ5 (310)[001] symmetric tilt boundary", "note": "For W as an interstitial, or on a site beside an interstitial Mo atom, at the boundary: at its highest point along [001] the two sides have sheared by 0.4 Å, which one defect couldn't do to a wide boundary, so that barrier may depend on the cell's width.", "r²SCAN": 0.0, "PBEsol": 0.0, "RPBE": 0.0}, {"member": "Σ13 (431)[-111] symmetric tilt boundary", "r²SCAN": 0.01, "PBEsol": 0.01, "RPBE": 0.01}, {"member": "Σ11 (332)[1-10] symmetric tilt boundary", "r²SCAN": 0.01, "PBEsol": 0.01, "RPBE": 0.01}, {"member": "Σ13 (510)[001] symmetric tilt boundary", "r²SCAN": 0.0, "PBEsol": 0.0, "RPBE": 0.0}, {"member": "Σ7 (321)[-111] symmetric tilt boundary", "note": "For W as an interstitial, or on a site beside an interstitial Mo atom, at the boundary: in this narrow cell it can travel through its periodic image, by a closed row of displaced atoms or by leaving a part of itself behind, which is no lone defect's route. Such forms, and the hops whose proposed paths do so, were set aside. ", "r²SCAN": 0.03, "PBEsol": 0.02, "RPBE": 0.02}, {"member": "Σ3 (111)[1-10] symmetric tilt boundary", "r²SCAN": 0.0, "PBEsol": 0.0, "RPBE": 0.0}, {"member": "Σ11 (113)[1-10] symmetric tilt boundary", "r²SCAN": 0.01, "PBEsol": 0.01, "RPBE": 0.01}, {"member": "Σ17 (530)[001] symmetric tilt boundary", "r²SCAN": 0.01, "PBEsol": 0.01, "RPBE": 0.01}, {"member": "Σ9 (114)[1-10] symmetric tilt boundary", "r²SCAN": 0.0, "PBEsol": 0.0, "RPBE": 0.0}, {"member": "Σ19 (116)[1-10] symmetric tilt boundary", "r²SCAN": 0.0, "PBEsol": 0.0, "RPBE": 0.0}, {"member": "Σ5 (210)[001] symmetric tilt boundary", "note": "For W in place of Mo, with one Mo vacancy, at the boundary: in this narrow cell it can travel through its periodic image, by a closed row of displaced atoms or by leaving a part of itself behind, which is no lone defect's route. Such forms, and the hops whose proposed paths do so, were set aside. ", "r²SCAN": -0.01, "PBEsol": -0.02, "RPBE": -0.01}, {"member": "Σ9 (221)[1-10] symmetric tilt boundary", "note": "For W as an interstitial, or on a site beside an interstitial Mo atom, at the boundary: in this narrow cell it can travel through its periodic image, by a closed row of displaced atoms or by leaving a part of itself behind, which is no lone defect's route. Such forms, and the hops whose proposed paths do so, were set aside. ", "r²SCAN": 0.01, "PBEsol": 0.0, "RPBE": 0.01}, {"member": "Σ5 (001) twist boundary", "r²SCAN": 0.03, "PBEsol": 0.03, "RPBE": 0.03}], "agreement": {"margin": 0.05, "all methods": {"on_each_member's_sign": {"agree": 0, "disagree": 0, "too_close_to_tell": 15}, "on_each_pair's_order": {"agree": 0, "disagree": 0, "too_close_to_tell": 105}}, "PBEsol against r²SCAN": {"on_each_member's_sign": {"agree": 0, "disagree": 0, "too_close_to_tell": 15}, "on_each_pair's_order": {"agree": 0, "disagree": 0, "too_close_to_tell": 105}, "mean_difference": -0.002, "mean_absolute_difference_as_percent_of_the_mean_size": null, "mean_absolute_difference_in_changes_between_members_as_percent_of_their_mean_size": null}, "RPBE against r²SCAN": {"on_each_member's_sign": {"agree": 0, "disagree": 0, "too_close_to_tell": 15}, "on_each_pair's_order": {"agree": 0, "disagree": 0, "too_close_to_tell": 105}, "mean_difference": -0.00133, "mean_absolute_difference_as_percent_of_the_mean_size": null, "mean_absolute_difference_in_changes_between_members_as_percent_of_their_mean_size": null}}}, {"quantity": "activation energy in the easiest direction less the perfect crystal's, in eV", "methods_and_checks": ["r²SCAN forms and saddles in the DFT code, from a learned potential's search, with the other methods as single points on those structures, scaled to their own lattices. They're at 0 K, with one defect in a small periodic cell. Each activation energy counts from the lowest state in its own cell, so a boundary that binds the mover can have a higher one than the crystal and still carry more. H, B, C, N and O were made to travel only as interstitials. This sort missed its lab check, of activation energies in metals. Differences between guests in one metal were off by 0.41 eV, or 148% of their measured size. Differences between metals' self-diffusion were off by 0.50 eV, or 54% of their measured size. Most guests' measurements are of the triple product, which includes segregation, and were compared with the route's top over the guest in the perfect crystal. The median of three of our higher-energy boundaries stood for a polycrystal. Each was taken in its easiest direction, though a real polycrystal needs the harder ones too."], "members": [{"member": "Σ3 (112)[1-10] symmetric tilt boundary", "r²SCAN": -0.69, "PBEsol": -0.55, "RPBE": -0.56}, {"member": "Σ3 (110) twist boundary", "r²SCAN": -0.8, "PBEsol": -0.68, "RPBE": -0.68}, {"member": "Σ5 (310)[001] symmetric tilt boundary", "note": "For W as an interstitial, or on a site beside an interstitial Mo atom, at the boundary: at its highest point along [001] the two sides have sheared by 0.4 Å, which one defect couldn't do to a wide boundary, so that barrier may depend on the cell's width.", "r²SCAN": -1.58, "PBEsol": -1.62, "RPBE": -1.4}, {"member": "Σ13 (431)[-111] symmetric tilt boundary", "r²SCAN": -1.76, "PBEsol": -1.6, "RPBE": -1.51}, {"member": "Σ11 (332)[1-10] symmetric tilt boundary", "r²SCAN": -1.68, "PBEsol": -1.5, "RPBE": -1.39}, {"member": "Σ13 (510)[001] symmetric tilt boundary", "r²SCAN": -2.04, "PBEsol": -1.85, "RPBE": -1.77}, {"member": "Σ7 (321)[-111] symmetric tilt boundary", "note": "For W as an interstitial, or on a site beside an interstitial Mo atom, at the boundary: in this narrow cell it can travel through its periodic image, by a closed row of displaced atoms or by leaving a part of itself behind, which is no lone defect's route. Such forms, and the hops whose proposed paths do so, were set aside. ", "r²SCAN": -2.09, "PBEsol": -1.88, "RPBE": -1.77}, {"member": "Σ3 (111)[1-10] symmetric tilt boundary", "r²SCAN": -2.73, "PBEsol": -2.63, "RPBE": -2.45}, {"member": "Σ11 (113)[1-10] symmetric tilt boundary", "r²SCAN": -2.38, "PBEsol": -2.11, "RPBE": -2.0}, {"member": "Σ17 (530)[001] symmetric tilt boundary", "r²SCAN": -2.01, "PBEsol": -1.79, "RPBE": -1.71}, {"member": "Σ9 (114)[1-10] symmetric tilt boundary", "r²SCAN": -2.1, "PBEsol": -1.89, "RPBE": -1.74}, {"member": "Σ19 (116)[1-10] symmetric tilt boundary", "r²SCAN": -3.17, "PBEsol": -2.93, "RPBE": -2.72}, {"member": "Σ5 (210)[001] symmetric tilt boundary", "note": "For W in place of Mo, with one Mo vacancy, at the boundary: in this narrow cell it can travel through its periodic image, by a closed row of displaced atoms or by leaving a part of itself behind, which is no lone defect's route. Such forms, and the hops whose proposed paths do so, were set aside. ", "r²SCAN": -1.85, "PBEsol": -1.58, "RPBE": -1.5}, {"member": "Σ9 (221)[1-10] symmetric tilt boundary", "note": "For W as an interstitial, or on a site beside an interstitial Mo atom, at the boundary: in this narrow cell it can travel through its periodic image, by a closed row of displaced atoms or by leaving a part of itself behind, which is no lone defect's route. Such forms, and the hops whose proposed paths do so, were set aside. ", "r²SCAN": -2.98, "PBEsol": -2.81, "RPBE": -2.7}, {"member": "Σ5 (001) twist boundary", "r²SCAN": -2.12, "PBEsol": -1.83, "RPBE": -1.77}], "agreement": {"margin": 0.05, "all methods": {"on_each_member's_sign": {"agree": 15, "disagree": 0}, "on_each_pair's_order": {"agree": 91, "disagree": 1, "too_close_to_tell": 13}}, "PBEsol against r²SCAN": {"on_each_member's_sign": {"agree": 15, "disagree": 0}, "on_each_pair's_order": {"agree": 93, "disagree": 1, "too_close_to_tell": 11}, "mean_difference": 0.182, "mean_absolute_difference_as_percent_of_the_mean_size": 9.4, "mean_absolute_difference_in_changes_between_members_as_percent_of_their_mean_size": 11.7}, "RPBE against r²SCAN": {"on_each_member's_sign": {"agree": 15, "disagree": 0}, "on_each_pair's_order": {"agree": 94, "disagree": 0, "too_close_to_tell": 11}, "mean_difference": 0.287, "mean_absolute_difference_as_percent_of_the_mean_size": 14.4, "mean_absolute_difference_in_changes_between_members_as_percent_of_their_mean_size": 13.4}}}, {"quantity": "activation energy of that mover's dilute flux in the easiest direction less the perfect crystal's, in eV (with the segregation energy counted)", "methods_and_checks": ["r²SCAN forms and saddles in the DFT code, from a learned potential's search, with the other methods as single points on those structures, scaled to their own lattices. They're at 0 K, with one defect in a small periodic cell. Each activation energy counts from the lowest state in its own cell, so a boundary that binds the mover can have a higher one than the crystal and still carry more. H, B, C, N and O were made to travel only as interstitials. This sort missed its lab check, of activation energies in metals. Differences between guests in one metal were off by 0.41 eV, or 148% of their measured size. Differences between metals' self-diffusion were off by 0.50 eV, or 54% of their measured size. Most guests' measurements are of the triple product, which includes segregation, and were compared with the route's top over the guest in the perfect crystal. The median of three of our higher-energy boundaries stood for a polycrystal. Each was taken in its easiest direction, though a real polycrystal needs the harder ones too."], "members": [{"member": "Σ3 (112)[1-10] symmetric tilt boundary", "r²SCAN": -0.68, "PBEsol": -0.55, "RPBE": -0.56}, {"member": "Σ3 (110) twist boundary", "r²SCAN": -0.79, "PBEsol": -0.67, "RPBE": -0.67}, {"member": "Σ5 (310)[001] symmetric tilt boundary", "note": "For W as an interstitial, or on a site beside an interstitial Mo atom, at the boundary: at its highest point along [001] the two sides have sheared by 0.4 Å, which one defect couldn't do to a wide boundary, so that barrier may depend on the cell's width.", "r²SCAN": -1.58, "PBEsol": -1.61, "RPBE": -1.4}, {"member": "Σ13 (431)[-111] symmetric tilt boundary", "r²SCAN": -1.75, "PBEsol": -1.59, "RPBE": -1.5}, {"member": "Σ11 (332)[1-10] symmetric tilt boundary", "r²SCAN": -1.67, "PBEsol": -1.49, "RPBE": -1.38}, {"member": "Σ13 (510)[001] symmetric tilt boundary", "r²SCAN": -2.04, "PBEsol": -1.86, "RPBE": -1.78}, {"member": "Σ7 (321)[-111] symmetric tilt boundary", "note": "For W as an interstitial, or on a site beside an interstitial Mo atom, at the boundary: in this narrow cell it can travel through its periodic image, by a closed row of displaced atoms or by leaving a part of itself behind, which is no lone defect's route. Such forms, and the hops whose proposed paths do so, were set aside. ", "r²SCAN": -2.07, "PBEsol": -1.86, "RPBE": -1.74}, {"member": "Σ3 (111)[1-10] symmetric tilt boundary", "r²SCAN": -2.73, "PBEsol": -2.62, "RPBE": -2.45}, {"member": "Σ11 (113)[1-10] symmetric tilt boundary", "r²SCAN": -2.36, "PBEsol": -2.09, "RPBE": -1.99}, {"member": "Σ17 (530)[001] symmetric tilt boundary", "r²SCAN": -2.0, "PBEsol": -1.79, "RPBE": -1.7}, {"member": "Σ9 (114)[1-10] symmetric tilt boundary", "r²SCAN": -2.1, "PBEsol": -1.9, "RPBE": -1.74}, {"member": "Σ19 (116)[1-10] symmetric tilt boundary", "r²SCAN": -3.16, "PBEsol": -2.92, "RPBE": -2.72}, {"member": "Σ5 (210)[001] symmetric tilt boundary", "note": "For W in place of Mo, with one Mo vacancy, at the boundary: in this narrow cell it can travel through its periodic image, by a closed row of displaced atoms or by leaving a part of itself behind, which is no lone defect's route. Such forms, and the hops whose proposed paths do so, were set aside. ", "r²SCAN": -1.86, "PBEsol": -1.6, "RPBE": -1.51}, {"member": "Σ9 (221)[1-10] symmetric tilt boundary", "note": "For W as an interstitial, or on a site beside an interstitial Mo atom, at the boundary: in this narrow cell it can travel through its periodic image, by a closed row of displaced atoms or by leaving a part of itself behind, which is no lone defect's route. Such forms, and the hops whose proposed paths do so, were set aside. ", "r²SCAN": -2.97, "PBEsol": -2.8, "RPBE": -2.69}, {"member": "Σ5 (001) twist boundary", "r²SCAN": -2.09, "PBEsol": -1.8, "RPBE": -1.74}], "agreement": {"margin": 0.05, "all methods": {"on_each_member's_sign": {"agree": 15, "disagree": 0}, "on_each_pair's_order": {"agree": 90, "disagree": 1, "too_close_to_tell": 14}}, "PBEsol against r²SCAN": {"on_each_member's_sign": {"agree": 15, "disagree": 0}, "on_each_pair's_order": {"agree": 93, "disagree": 1, "too_close_to_tell": 11}, "mean_difference": 0.18, "mean_absolute_difference_as_percent_of_the_mean_size": 9.2, "mean_absolute_difference_in_changes_between_members_as_percent_of_their_mean_size": 11.3}, "RPBE against r²SCAN": {"on_each_member's_sign": {"agree": 15, "disagree": 0}, "on_each_pair's_order": {"agree": 92, "disagree": 0, "too_close_to_tell": 13}, "mean_difference": 0.285, "mean_absolute_difference_as_percent_of_the_mean_size": 14.3, "mean_absolute_difference_in_changes_between_members_as_percent_of_their_mean_size": 13.4}}}]}